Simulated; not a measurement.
{"series": "In clusters on bare β-Si₃N₄(0001)", "what_changes": "the number of atoms", "about": "These values are gathered from the members' own records, and the series may have further members that aren't given here. A pair of members is compared in the methods that have both. The methods disagree on it if two put it in opposite orders, each by more than any stated margin, and it's otherwise too close to tell if one is within that margin. Signs are counted likewise. A percentage is null where the mean size is within the margin. Agreement between methods doesn't show that they're right.", "quantities": [{"quantity": "binding of the last atom, against a lone adatom, in eV", "methods_and_checks": ["Slab DFT in our DFT code, on the lowest flat and heaped clusters that a search with learned potentials and DFT found. Each semilocal method relaxed those, and any hybrid's or VASP's values are single points. A positive binding is a gain. One that breaks or much stretches a bond of the slab counts as reacted, and is used only where no other was found, or where most clusters react. A cluster is heaped if an atom sits on top of others, or stands over 1.2 Å above one and clearly further from the slab, so an upright one counts. Any other is called flat, and can be tilted, puckered or even three-dimensional. Either may be a saddle. This method missed our own marks against measurements. In r²SCAN+rVV10, dimers' binding on metals had a median error of 47% (0.09 eV; always guessing the measured median gives 34%), too strong in 6 of 14, with the right sign in 10 of 11 changes over 0.1 eV. Lone atoms' binding, nearly all on metals, had a median error of 26% (0.53 eV; always guessing the measured median gives 15%), too strong in 21 of 26, with the right sign in 48 of 62 changes over 0.1 eV. Whether the flat cluster of six is the lower gave the observed wetting in 50 of 59 pairs, and wrongly said 'wets' in 9 and 'does not wet' in 0, while guessing that metals alone are wetted gets 50. No nitride, silica or passivated face was among these. The search can miss a form's lowest cluster, and the slab, its mesh or a sheet's cell can be too small. A search of twice the effort from another seed, on 25 random pairs whose surface mostly stays intact, ended over 0.1 eV lower for 8 of 129 structures and as much higher for 1 (by at most 1.2 eV, or 11% of that one's binding against free atoms). It found 6 forms that the first hadn't, and missed 3. With a denser mesh (and a metal one layer thicker) or a wider sheet, the binding per atom of 12 clusters of four against free atoms moved by at most 0.09 eV (2%). Heaped less flat moved by at most 0.11 eV (10% of its mean size), but for one case whose new search missed the lowest heap, by 2.0 eV."], "members": [{"member": "2 atoms", "r²SCAN+rVV10": 0.66, "PBEsol": 0.85, "rev-vdW-DF2": 0.55, "HSE06+D3(BJ)": 0.72}, {"member": "3 atoms", "r²SCAN+rVV10": -0.43, "PBEsol": -0.4, "rev-vdW-DF2": -0.46}, {"member": "4 atoms", "note": "Its own record lists doubts.", "r²SCAN+rVV10": 0.59, "PBEsol": 0.7, "rev-vdW-DF2": 0.63}, {"member": "5 atoms", "note": "Its own record lists doubts.", "r²SCAN+rVV10": 0.62, "PBEsol": 0.6, "rev-vdW-DF2": 0.5}, {"member": "6 atoms", "r²SCAN+rVV10": 0.93, "PBEsol": 1.08, "rev-vdW-DF2": 0.79}], "agreement": {"margin": 0.05, "all methods": {"on_each_member's_sign": {"agree": 5, "disagree": 0}, "on_each_pair's_order": {"agree": 7, "disagree": 1, "too_close_to_tell": 2}}, "PBEsol against r²SCAN+rVV10": {"on_each_member's_sign": {"agree": 5, "disagree": 0}, "on_each_pair's_order": {"agree": 8, "disagree": 0, "too_close_to_tell": 2}, "mean_difference": 0.092, "mean_absolute_difference_as_percent_of_the_mean_size": 15.5, "mean_absolute_difference_in_changes_between_members_as_percent_of_their_mean_size": 19.4}, "rev-vdW-DF2 against r²SCAN+rVV10": {"on_each_member's_sign": {"agree": 5, "disagree": 0}, "on_each_pair's_order": {"agree": 7, "disagree": 1, "too_close_to_tell": 2}, "mean_difference": -0.072, "mean_absolute_difference_as_percent_of_the_mean_size": 13.6, "mean_absolute_difference_in_changes_between_members_as_percent_of_their_mean_size": 16.1}}}, {"quantity": "heaped less flat, for the whole cluster (positive if flat is lower), in eV", "methods_and_checks": ["Slab DFT in our DFT code, on the lowest flat and heaped clusters that a search with learned potentials and DFT found. Each semilocal method relaxed those, and any hybrid's or VASP's values are single points. A positive binding is a gain. One that breaks or much stretches a bond of the slab counts as reacted, and is used only where no other was found, or where most clusters react. A cluster is heaped if an atom sits on top of others, or stands over 1.2 Å above one and clearly further from the slab, so an upright one counts. Any other is called flat, and can be tilted, puckered or even three-dimensional. Either may be a saddle. This method missed our own marks against measurements. In r²SCAN+rVV10, dimers' binding on metals had a median error of 47% (0.09 eV; always guessing the measured median gives 34%), too strong in 6 of 14, with the right sign in 10 of 11 changes over 0.1 eV. Lone atoms' binding, nearly all on metals, had a median error of 26% (0.53 eV; always guessing the measured median gives 15%), too strong in 21 of 26, with the right sign in 48 of 62 changes over 0.1 eV. Whether the flat cluster of six is the lower gave the observed wetting in 50 of 59 pairs, and wrongly said 'wets' in 9 and 'does not wet' in 0, while guessing that metals alone are wetted gets 50. No nitride, silica or passivated face was among these. The search can miss a form's lowest cluster, and the slab, its mesh or a sheet's cell can be too small. A search of twice the effort from another seed, on 25 random pairs whose surface mostly stays intact, ended over 0.1 eV lower for 8 of 129 structures and as much higher for 1 (by at most 1.2 eV, or 11% of that one's binding against free atoms). It found 6 forms that the first hadn't, and missed 3. With a denser mesh (and a metal one layer thicker) or a wider sheet, the binding per atom of 12 clusters of four against free atoms moved by at most 0.09 eV (2%). Heaped less flat moved by at most 0.11 eV (10% of its mean size), but for one case whose new search missed the lowest heap, by 2.0 eV."], "members": [{"member": "4 atoms", "note": "Its own record lists doubts.", "r²SCAN+rVV10": 0.82, "PBEsol": 0.69, "rev-vdW-DF2": 0.76, "HSE06+D3(BJ)": 0.87}, {"member": "5 atoms", "note": "Its own record lists doubts.", "r²SCAN+rVV10": 1.08, "PBEsol": 0.92}, {"member": "6 atoms", "r²SCAN+rVV10": 1.11, "PBEsol": 1.09, "rev-vdW-DF2": 1.2, "HSE06+D3(BJ)": 1.27}], "agreement": {"margin": 0.05, "all methods": {"on_each_member's_sign": {"agree": 3, "disagree": 0}, "on_each_pair's_order": {"agree": 2, "disagree": 0, "too_close_to_tell": 1}}, "PBEsol against r²SCAN+rVV10": {"on_each_member's_sign": {"agree": 3, "disagree": 0}, "on_each_pair's_order": {"agree": 2, "disagree": 0, "too_close_to_tell": 1}, "mean_difference": -0.103, "mean_absolute_difference_as_percent_of_the_mean_size": 10.3, "mean_absolute_difference_in_changes_between_members_as_percent_of_their_mean_size": 48.3}, "rev-vdW-DF2 against r²SCAN+rVV10": {"on_each_member's_sign": {"agree": 2, "disagree": 0}, "on_each_pair's_order": {"agree": 1, "disagree": 0}, "mean_difference": 0.015, "mean_absolute_difference_as_percent_of_the_mean_size": 7.8, "mean_absolute_difference_in_changes_between_members_as_percent_of_their_mean_size": 51.7}, "HSE06+D3(BJ) against r²SCAN+rVV10": {"on_each_member's_sign": {"agree": 2, "disagree": 0}, "on_each_pair's_order": {"agree": 1, "disagree": 0}, "mean_difference": 0.105, "mean_absolute_difference_as_percent_of_the_mean_size": 10.9, "mean_absolute_difference_in_changes_between_members_as_percent_of_their_mean_size": 37.9}}}]}